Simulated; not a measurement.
{"subject": "Diffusion of W along the coincidence interface of Mo(110) with β-Si3N4(0001)", "series": ["Solutes and the host's own atoms diffusing along the coincidence interface of Mo(110) with β-Si3N4(0001), in which the moving element changes", "Diffusion of W along interfaces of Mo (bcc), in which the liner or cap changes"], "method": "Plane-wave PAW r²SCAN, at a cutoff of 510 eV, with no spin–orbit coupling, zero-point energy, tunnelling or entropy. The periodic cell has 202 sites and one defect, 7.7 Å from its images. Its size is fixed, as are the atoms at its second interface, 13.0 Å away through the Mo and 12.1 Å on the other side. The perfect crystal's cell has 128 sites, and meshes that are about as dense. A learned potential proposed the defect's forms and the hops between them, some of several atoms at once, from 4.5 Å into the Mo, where heights are negative, to 1.0 Å beyond the interface. The guest wasn't tried on the sites of the Si3N4 or inside that, where it may lie lower. An optimiser of ours then relaxed on r²SCAN's forces the forms that might be lowest, and the forms and saddles of the lowest routes, aiming at 0.03 eV/Å, on 3 k-points and with a Gaussian smearing of 0.25 eV. Those runs had no spin. It passed by those of the host's hops that the potential, corrected by the case's DFT results, put about 0.3 eV or more under their route's top. For some lesser hop it found only a path that stays under the route's top, and no saddle. Hops in which atoms pass from site to site in a ring round the cell were left out. Each relaxed hop was traced from end to end, in steps that move no atom by more than about 1 Å, so a short one may have no points but its ends and its top. No frequencies were calculated. Each energy is a single point on 24 k-points, with a search for lower electronic states, extrapolated from a smearing of 0.15 eV. There the program solves a few k-points and interpolates to the rest, and the search's trials take a coarser mesh. The other methods are such single points on r²SCAN's deciding structures, on 24 k-points, scaled to their own volume of Mo: PBEsol (480 eV, lengths × 0.9932) and RPBE (480 eV, lengths × 1.008). Lengths, charges and moments are r²SCAN's. A route is a chain of hops that carries W on without end, at least partly along the named direction, and its migration barrier is its highest point over that defect's lowest form. A guest and its vacancy or extra atom travel together, within about half the cell's width, so routes on which they part are left out. Each activation energy counts from the lowest state in its own cell, so where the interface binds the mover it can have a higher one than the crystal and still carry more. An activation energy adds the cost of forming that defect from the lowest state of W in the same cell, with the host's atoms taken from or given to the perfect crystal.", "known_errors": "In random cases without a gap, a second search, twice as hard and on another potential, changed the easiest direction's value by 0.03 eV on average (2% of the mean value), and by over 0.1 eV in 4 of 32, and the other direction's by 0.02 eV on average (1% of the mean value), and by over 0.1 eV in 3 of 32. In tests, mostly of metals' grain boundaries, a new search in a cell of about twice the area changed the easiest direction's value by 0.15 eV on average (8% of the mean value), and by over 0.1 eV in 7 of 12, and the other direction's by 0.13 eV on average (6% of the mean value), and by over 0.1 eV in 3 of 11. One ordered boundary or interface at 0 K isn't a real one, which is more disordered and has many routes.", "lab_check": "This sort missed its lab check, of activation energies along wires' interfaces. Differences between liners or caps were off by 0.39 eV, or 128% of their measured size. Real liners and caps are often amorphous, and ours are crystals.", "clean_interface": {"method": "r²SCAN", "surface_cells_of_wire_and_partner": [15, 2], "angle_between_their_shortest_lattice_vectors_deg": 19.5, "wire_strain_percent": 0, "partner_principal_strains_percent": [3.6, 1.5], "wire_thickness_A": 13.0, "partner_thickness_A": 12.1, "wire_atoms_in_a_full_layer": 15, "wire_atoms_added_at_the_interface": 0, "wires_outer_layers": [{"atoms": 15, "spacing_from_the_partners_first_layer_A": 1.93}], "pairs_across_the_interface": {"Mo-N": {"shortest_A": 2.11, "within_2.7_A": {"pairs_per_nm2": 15.2, "mean_A": 2.3}}, "Mo-Si": {"shortest_A": 2.39, "within_3.18_A": {"pairs_per_nm2": 18.0, "mean_A": 2.68}}}, "work_of_parting_one_layer_within_the_wire_J_m2": 5.85, "found_by": "learned potentials' searches over translations and the number of the wire's atoms, with the lowest forms relaxed in r²SCAN. The orientation and termination were chosen, and the interface was kept sharp."}, "in_the_perfect_crystal": [{"defect": "W on a site", "searched": {"PET-MAD": {"starts": 5, "forms": 1}, "r²SCAN": {"forms": 1}}, "forms": [{"form": "A", "W": {"neighbours_A": {"Mo": [2.73, 2.73, 2.73, 2.73, 2.73, 2.73, 2.73, 2.73, 3.15, 3.15, 3.15, 3.15, 3.15, 3.15]}, "next_atom_beyond_those_A": 4.46, "Voronoi_volume_A3": 15.7, "from_the_nearest_Mo_site_A": 0.0, "Bader_charge_e": -0.17}, "over_the_lowest_form_eV": {"r²SCAN": 0.0}}], "lowest_form_over_the_lowest_state_of_W_here_eV": {"r²SCAN": 0.0, "PBEsol": 0.0, "RPBE": 0.0}}, {"defect": "W in place of Mo, with one Mo vacancy", "searched": {"PET-MAD": {"starts": 25, "forms": 6, "paths": 16}, "r²SCAN": {"forms": 6, "paths": 1}}, "forms": [{"form": "A", "W": {"neighbours_A": {"Mo": [2.71, 2.71, 2.71, 2.71, 2.75, 2.75, 2.75, 2.75, 3.14, 3.14, 3.14, 3.14, 3.18]}, "next_atom_beyond_those_A": 4.41, "Voronoi_volume_A3": 15.9, "from_the_nearest_Mo_site_A": 0.03, "Bader_charge_e": -0.24}, "emptiest_Mo_site_before_it_was_emptied": {"neighbours_A": {"Mo": [2.73, 2.73, 2.73, 2.73, 2.73, 2.73, 2.73, 2.73, 3.15, 3.15, 3.15, 3.15, 3.15, 3.15]}, "next_atom_beyond_those_A": 4.46, "Voronoi_volume_A3": 15.6}, "nearest_atom_to_that_site_now_A": 2.71, "W_to_that_A": 3.12, "over_the_lowest_form_eV": {"r²SCAN": 0.0}}, {"form": "B", "W": {"neighbours_A": {"Mo": [2.7, 2.71, 2.71, 2.73, 2.73, 2.73, 2.74, 3.12, 3.12, 3.12, 3.16, 3.16, 3.16]}, "next_atom_beyond_those_A": 4.43, "Voronoi_volume_A3": 17.1, "from_the_nearest_Mo_site_A": 0.02, "Bader_charge_e": -0.12}, "emptiest_Mo_site_before_it_was_emptied": {"neighbours_A": {"Mo": [2.73, 2.73, 2.73, 2.73, 2.73, 2.73, 2.73, 2.73, 3.15, 3.15, 3.15, 3.15, 3.15, 3.15]}, "next_atom_beyond_those_A": 4.46, "Voronoi_volume_A3": 15.6}, "nearest_atom_to_that_site_now_A": 2.7, "W_to_that_A": 2.71, "over_the_lowest_form_eV": {"r²SCAN": 0.05}}], "lowest_form_over_the_lowest_state_of_W_here_eV": {"r²SCAN": 3.06, "PBEsol": 2.98, "RPBE": 2.76}, "main_hops": [{"hop": 1, "between_forms": ["B", "B"], "atoms_that_move_A": [["W", 2.69]], "W_at_the_top": {"neighbours_A": {"Mo": [2.67, 2.67, 2.67, 2.67, 2.67, 2.67]}, "next_atom_beyond_those_A": 3.37, "Voronoi_volume_A3": 19.4, "Bader_charge_e": -0.01}, "top_over_its_two_ends_eV": {"r²SCAN": [1.6, 1.6]}, "top_over_the_lowest_form_eV": {"r²SCAN": 1.65}}], "lowest_route_in_any_direction": {"hops_in_a_repeat": 5, "repeat_A": 2.74, "highest_hop": 1, "migration_barrier_eV": {"r²SCAN": 1.65, "PBEsol": 1.5, "RPBE": 1.46}}}, {"defect": "W as an interstitial, or on a site beside an interstitial Mo atom", "not_calculated": "The learned potential put this defect's forms, and any routes that it found, over 1 eV above another's."}], "at_the_interface": [{"defect": "W on a site", "searched": {"PET-MAD": {"starts": 46, "forms": 30}, "r²SCAN": {"forms": 17}}, "forms": [{"form": "A", "W": {"height_A": -3.16, "neighbours_A": {"Mo": [2.69, 2.71, 2.73, 2.75, 2.75, 2.75, 2.76, 2.78, 2.98, 3.12, 3.12, 3.13, 3.16, 3.18]}, "next_atom_beyond_those_A": 4.34, "Voronoi_volume_A3": 15.6, "from_the_nearest_Mo_site_A": 0.01, "Bader_charge_e": -0.11}, "over_the_lowest_form_eV": {"r²SCAN": 0.0}}, {"form": "B", "W": {"height_A": -3.23, "neighbours_A": {"Mo": [2.6, 2.7, 2.71, 2.71, 2.71, 2.72, 2.75, 2.76, 3.12, 3.14, 3.14, 3.18, 3.19, 3.19]}, "next_atom_beyond_those_A": 4.29, "Voronoi_volume_A3": 15.4, "from_the_nearest_Mo_site_A": 0.01, "Bader_charge_e": -0.13}, "over_the_lowest_form_eV": {"r²SCAN": 0.05}}], "lowest_form_over_the_lowest_state_of_W_here_eV": {"r²SCAN": 0.0, "PBEsol": 0.0, "RPBE": 0.0}}, {"defect": "W in place of Mo, with one Mo vacancy", "searched": {"PET-MAD": {"starts": 330, "forms": 333, "paths": 606}, "r²SCAN": {"forms": 56, "paths": 35, "further_tops_looked_at": 34}}, "forms": [{"form": "A", "W": {"height_A": -3.08, "neighbours_A": {"Mo": [2.69, 2.7, 2.71, 2.71, 2.71, 2.78, 2.8, 2.83, 3.13, 3.14, 3.15, 3.18, 3.2]}, "next_atom_beyond_those_A": 4.09, "Voronoi_volume_A3": 16.2, "from_the_nearest_Mo_site_A": 0.03, "Bader_charge_e": -0.21}, "emptiest_Mo_site_before_it_was_emptied": {"height_A": -0.87, "neighbours_A": {"N": [2.23, 2.56], "Si": [2.61, 2.66], "Mo": [2.72, 2.78, 2.8, 2.81, 2.84, 2.94]}, "next_atom_beyond_those_A": 3.13, "Voronoi_volume_A3": 14.8}, "nearest_atom_to_that_site_now_A": 2.1, "W_to_that_A": 3.13, "over_the_lowest_form_eV": {"r²SCAN": 0.0}}, {"form": "B", "W": {"height_A": -3.14, "neighbours_A": {"Mo": [2.71, 2.72, 2.72, 2.73, 2.74, 2.74, 2.77, 2.87, 3.13, 3.14, 3.15, 3.18, 3.19]}, "next_atom_beyond_those_A": 4.17, "Voronoi_volume_A3": 16.3, "from_the_nearest_Mo_site_A": 0.02, "Bader_charge_e": -0.25}, "emptiest_Mo_site_before_it_was_emptied": {"height_A": -0.87, "neighbours_A": {"N": [2.23, 2.56], "Si": [2.61, 2.66], "Mo": [2.72, 2.78, 2.8, 2.81, 2.84, 2.94]}, "next_atom_beyond_those_A": 3.13, "Voronoi_volume_A3": 14.8}, "nearest_atom_to_that_site_now_A": 2.1, "W_to_that_A": 3.17, "over_the_lowest_form_eV": {"r²SCAN": 0.01}}, {"form": "C", "W": {"height_A": -3.12, "neighbours_A": {"Mo": [2.59, 2.71, 2.71, 2.73, 2.75, 2.76, 2.76, 3.12, 3.17, 3.17, 3.18, 3.2, 3.2]}, "next_atom_beyond_those_A": 4.01, "Voronoi_volume_A3": 17.2, "from_the_nearest_Mo_site_A": 0.04, "Bader_charge_e": -0.1}, "emptiest_Mo_site_before_it_was_emptied": {"height_A": -0.87, "neighbours_A": {"N": [2.23, 2.56], "Si": [2.61, 2.66], "Mo": [2.72, 2.78, 2.8, 2.81, 2.84, 2.94]}, "next_atom_beyond_those_A": 3.13, "Voronoi_volume_A3": 14.8}, "nearest_atom_to_that_site_now_A": 2.09, "W_to_that_A": 2.78, "over_the_lowest_form_eV": {"r²SCAN": 0.09}}, {"form": "D", "W": {"height_A": -0.96, "neighbours_A": {"N": [2.33], "Mo": [2.61, 2.7, 2.73, 2.76, 2.78, 3.04], "Si": [2.71]}, "next_atom_beyond_those_A": 3.13, "Voronoi_volume_A3": 17.6, "from_the_nearest_Mo_site_A": 0.08, "Bader_charge_e": 0.28}, "emptiest_Mo_site_before_it_was_emptied": {"height_A": -0.93, "neighbours_A": {"Mo": [2.62, 2.67, 2.67, 2.76, 2.79, 2.79], "N": [2.64]}, "next_atom_beyond_those_A": 3.09, "Voronoi_volume_A3": 16.9}, "nearest_atom_to_that_site_now_A": 2.6, "W_to_that_A": 2.86, "over_the_lowest_form_eV": {"r²SCAN": 0.73}}, {"form": "E", "W": {"height_A": -1.05, "neighbours_A": {"Si": [2.44], "N": [2.49], "Mo": [2.59, 2.64, 2.67, 2.69, 2.76, 2.88, 3.07, 3.08, 3.14]}, "next_atom_beyond_those_A": 3.5, "Voronoi_volume_A3": 15.8, "from_the_nearest_Mo_site_A": 0.09, "Bader_charge_e": 0.03}, "emptiest_Mo_site_before_it_was_emptied": {"height_A": -1.04, "neighbours_A": {"N": [2.29], "Mo": [2.62, 2.62, 2.7, 2.71, 2.8, 2.94, 2.98, 3.04], "Si": [2.67, 2.74]}, "next_atom_beyond_those_A": 3.2, "Voronoi_volume_A3": 15.0}, "nearest_atom_to_that_site_now_A": 2.21, "W_to_that_A": 2.99, "over_the_lowest_form_eV": {"r²SCAN": 0.91}}, {"form": "F", "W": {"height_A": -0.91, "neighbours_A": {"N": [2.43], "Mo": [2.59, 2.66, 2.67, 2.68, 2.89, 3.03], "Si": [2.93]}, "next_atom_beyond_those_A": 3.17, "Voronoi_volume_A3": 18.3, "from_the_nearest_Mo_site_A": 0.2, "Bader_charge_e": 0.21}, "emptiest_Mo_site_before_it_was_emptied": {"height_A": -0.94, "neighbours_A": {"N": [2.41], "Mo": [2.69, 2.7, 2.72, 2.79, 2.79, 2.8], "Si": [2.7]}, "next_atom_beyond_those_A": 3.09, "Voronoi_volume_A3": 15.9}, "nearest_atom_to_that_site_now_A": 2.57, "W_to_that_A": 2.95, "over_the_lowest_form_eV": {"r²SCAN": 1.36}}, {"form": "G", "W": {"height_A": -1.17, "neighbours_A": {"Si": [2.4], "N": [2.53], "Mo": [2.59, 2.59, 2.74, 2.74, 2.76, 3.01, 3.04, 3.04, 3.11]}, "next_atom_beyond_those_A": 3.56, "Voronoi_volume_A3": 17.6, "from_the_nearest_Mo_site_A": 0.13, "Bader_charge_e": -0.03}, "emptiest_Mo_site_before_it_was_emptied": {"height_A": -0.99, "neighbours_A": {"N": [2.23], "Si": [2.42], "Mo": [2.65, 2.67, 2.67, 2.7, 2.76, 2.8]}, "next_atom_beyond_those_A": 3.11, "Voronoi_volume_A3": 15.1}, "nearest_atom_to_that_site_now_A": 2.39, "W_to_that_A": 2.76, "over_the_lowest_form_eV": {"r²SCAN": 1.52}}], "lowest_form_over_the_lowest_state_of_W_here_eV": {"r²SCAN": 0.91, "PBEsol": 1.05, "RPBE": 0.8}, "main_hops": [{"hop": 1, "between_forms": ["F", "D"], "atoms_that_move_A": [["W", 3.03]], "W_at_the_top": {"height_A": -0.99, "neighbours_A": {"Mo": [2.48, 2.56, 2.71, 2.79, 2.83], "N": [3.05, 3.07]}, "next_atom_beyond_those_A": 3.33, "Voronoi_volume_A3": 20.4, "Bader_charge_e": 0.14}, "top_over_its_two_ends_eV": {"r²SCAN": [1.51, 2.14]}, "top_over_the_lowest_form_eV": {"r²SCAN": 2.87}}, {"hop": 2, "between_forms": ["one that isn't listed", "one that isn't listed"], "atoms_that_move_A": [["Mo", 2.75]], "Mo_at_the_top": {"height_A": -1.7, "neighbours_A": {"Mo": [2.6, 2.68, 2.74, 2.76, 2.81, 2.94, 3.06], "W": [2.64], "N": [3.08]}, "next_atom_beyond_those_A": 3.63, "Voronoi_volume_A3": 19.2, "Bader_charge_e": 0.09}, "top_over_the_lowest_form_eV": {"r²SCAN": 2.9}}, {"hop": 3, "between_forms": ["one that isn't listed", "one that isn't listed"], "atoms_that_move_A": [["Mo", 2.8]], "Mo_at_the_top": {"height_A": -0.28, "neighbours_A": {"N": [2.29, 2.46, 2.7], "W": [2.38]}, "next_atom_beyond_those_A": 2.93, "Voronoi_volume_A3": 18.8, "Bader_charge_e": 0.73, "moment_muB": 0.75}, "top_over_the_lowest_form_eV": {"r²SCAN": 2.97}}, {"hop": 4, "between_forms": ["E", "G"], "atoms_that_move_A": [["Mo", 2.89], ["Si", 0.83]], "Mo_at_the_top": {"height_A": -1.02, "neighbours_A": {"W": [2.53], "Si": [2.54], "Mo": [2.55, 2.65], "N": [2.63]}, "next_atom_beyond_those_A": 2.93, "Voronoi_volume_A3": 19.3, "Bader_charge_e": 0.31}, "top_over_its_two_ends_eV": {"r²SCAN": [2.18, 1.57]}, "top_over_the_lowest_form_eV": {"r²SCAN": 3.09}}], "lowest_route_along_[-111]": {"hops_in_a_repeat": 32, "repeat_A": {"[-111]": 13.64, "[1-12]": 7.72}, "highest_hop": 4, "migration_barrier_eV": {"r²SCAN": 3.09, "PBEsol": 3.02, "RPBE": 2.84}}, "lowest_route_along_[1-12]": {"hops_in_a_repeat": 32, "repeat_A": {"[-111]": 13.64, "[1-12]": 7.72}, "highest_hop": 4, "migration_barrier_eV": {"r²SCAN": 3.09, "PBEsol": 3.02, "RPBE": 2.84}}}, {"defect": "W as an interstitial, or on a site beside an interstitial Mo atom", "searched": {"PET-MAD": {"starts": 316, "forms": 149, "paths": 1104}, "r²SCAN": {"forms": 31, "paths": 17, "further_tops_looked_at": 9}}, "forms": [{"form": "A", "W": {"height_A": -3.23, "neighbours_A": {"Mo": [2.68, 2.7, 2.72, 2.72, 2.73, 2.75, 2.75, 2.79, 3.07, 3.11, 3.15, 3.17, 3.19, 3.27]}, "next_atom_beyond_those_A": 4.09, "Voronoi_volume_A3": 15.7, "from_the_nearest_Mo_site_A": 0.09, "Bader_charge_e": -0.2}, "Mo_atom_farthest_off_a_site": {"height_A": 0.84, "neighbours_A": {"N": [2.24, 2.24, 2.33], "Mo": [2.44, 2.5], "Si": [2.7, 2.72]}, "next_atom_beyond_those_A": 2.85, "Voronoi_volume_A3": 14.3, "from_the_nearest_Mo_site_A": 2.31}, "W_to_that_A": 4.09, "host_atoms_well_off_their_sites": 1, "over_the_lowest_form_eV": {"r²SCAN": 0.0}}, {"form": "B", "W": {"height_A": -3.22, "neighbours_A": {"Mo": [2.63, 2.67, 2.73, 2.73, 2.73, 2.73, 2.75, 2.76, 3.1, 3.14, 3.16, 3.19, 3.24, 3.29]}, "next_atom_beyond_those_A": 4.2, "Voronoi_volume_A3": 15.6, "from_the_nearest_Mo_site_A": 0.12, "Bader_charge_e": -0.16}, "Mo_atom_farthest_off_a_site": {"height_A": 0.84, "neighbours_A": {"N": [2.24, 2.24, 2.33], "Mo": [2.44, 2.49], "Si": [2.69, 2.74]}, "next_atom_beyond_those_A": 2.84, "Voronoi_volume_A3": 14.3, "from_the_nearest_Mo_site_A": 2.32}, "W_to_that_A": 5.07, "host_atoms_well_off_their_sites": 1, "over_the_lowest_form_eV": {"r²SCAN": 0.04}}, {"form": "C", "W": {"height_A": 0.82, "neighbours_A": {"N": [2.2, 2.21, 2.32], "Mo": [2.45, 2.5], "Si": [2.7, 2.7]}, "next_atom_beyond_those_A": 2.86, "Voronoi_volume_A3": 14.1, "from_the_nearest_Mo_site_A": 2.3, "Bader_charge_e": 0.72}, "over_the_lowest_form_eV": {"r²SCAN": 0.63}}, {"form": "D", "W": {"height_A": 0.94, "neighbours_A": {"N": [2.09, 2.17]}, "next_atom_beyond_those_A": 2.51, "Voronoi_volume_A3": 14.6, "from_the_nearest_Mo_site_A": 2.45, "Bader_charge_e": 0.75}, "host_atoms_well_off_their_sites": 1, "over_the_lowest_form_eV": {"r²SCAN": 1.34}}, {"form": "E", "W": {"height_A": 0.47, "neighbours_A": {"N": [2.11, 2.16, 2.21, 2.7], "Mo": [2.39, 2.42, 2.59], "Si": [2.45, 2.63, 2.76]}, "next_atom_beyond_those_A": 3.21, "Voronoi_volume_A3": 11.7, "from_the_nearest_Mo_site_A": 1.85, "Bader_charge_e": 0.76}, "host_atoms_well_off_their_sites": 1, "over_the_lowest_form_eV": {"r²SCAN": 2.52}}, {"form": "F", "W": {"height_A": 0.52, "neighbours_A": {"N": [2.06, 2.3, 2.47], "Mo": [2.24], "Si": [2.41, 2.59]}, "next_atom_beyond_those_A": 2.75, "Voronoi_volume_A3": 13.2, "from_the_nearest_Mo_site_A": 1.5, "Bader_charge_e": 0.74}, "over_the_lowest_form_eV": {"r²SCAN": 3.32}}], "lowest_form_over_the_lowest_state_of_W_here_eV": {"r²SCAN": 0.92, "PBEsol": 0.98, "RPBE": 1.04}, "main_hops": [{"hop": 1, "between_forms": ["one that isn't listed", "C"], "atoms_that_move_A": [["W", 2.41], ["Mo", 2.17]], "W_at_the_top": {"height_A": -0.07, "neighbours_A": {"N": [2.13, 2.81], "Mo": [2.39, 2.48, 2.59, 2.62], "Si": [2.48]}, "next_atom_beyond_those_A": 2.86, "Voronoi_volume_A3": 15.3, "Bader_charge_e": 0.38}, "top_over_the_lowest_form_eV": {"r²SCAN": 4.29}}, {"hop": 2, "between_forms": ["E", "D"], "atoms_that_move_A": [["W", 3.22]], "W_at_the_top": {"height_A": 0.38, "neighbours_A": {"N": [1.91]}, "next_atom_beyond_those_A": 2.34, "Voronoi_volume_A3": 15.2, "Bader_charge_e": 0.37}, "top_over_its_two_ends_eV": {"r²SCAN": [1.86, 3.04]}, "top_over_the_lowest_form_eV": {"r²SCAN": 4.38}}, {"hop": 3, "between_forms": ["F", "C"], "atoms_that_move_A": [["W", 4.21]], "W_at_the_top": {"height_A": 0.41, "neighbours_A": {"N": [2.18, 2.39, 2.66], "Mo": [2.34, 2.47, 2.59], "Si": [2.39, 2.43]}, "next_atom_beyond_those_A": 2.96, "Voronoi_volume_A3": 13.7, "Bader_charge_e": 0.44}, "top_over_its_two_ends_eV": {"r²SCAN": [1.07, 3.76]}, "top_over_the_lowest_form_eV": {"r²SCAN": 4.39}}], "lowest_route_along_[-111]": {"hops_in_a_repeat": 16, "repeat_A": {"[-111]": 13.64, "[1-12]": 7.72}, "highest_hop": 3, "migration_barrier_eV": {"r²SCAN": 4.39, "PBEsol": 4.36, "RPBE": 4.06}}, "lowest_route_along_[1-12]": {"hops_in_a_repeat": 8, "repeat_A": {"[-111]": 0.0, "[1-12]": 7.72}, "highest_hop": 3, "migration_barrier_eV": {"r²SCAN": 4.39, "PBEsol": 4.36, "RPBE": 4.06}}}], "result": {"in the perfect crystal": {"carried_in_r²SCAN_by": "W in place of Mo, with one Mo vacancy", "activation_energy_eV": {"r²SCAN": 4.71, "PBEsol": 4.47, "RPBE": 4.21}}, "along [-111]": {"carried_in_r²SCAN_by": "W in place of Mo, with one Mo vacancy", "activation_energy_eV": {"r²SCAN": 4.0, "PBEsol": 4.07, "RPBE": 3.64}}, "along [1-12]": {"carried_in_r²SCAN_by": "W in place of Mo, with one Mo vacancy", "activation_energy_eV": {"r²SCAN": 4.0, "PBEsol": 4.07, "RPBE": 3.64}}, "segregation_energy_eV_negative_if_bound": {"r²SCAN": -0.02, "PBEsol": -0.03, "RPBE": -0.03}, "easiest_top_over_the_lowest_state_in_the_perfect_crystal_eV": {"r²SCAN": 3.99, "PBEsol": 4.05, "RPBE": 3.61}, "easiest_direction_less_the_perfect_crystal_eV": {"r²SCAN": -0.71, "PBEsol": -0.4, "RPBE": -0.57}, "agreement": "The methods agree on the sign. In r²SCAN, PBEsol and RPBE the activation energy is lower along the interface. They span 0.31 eV, or 44% of the largest.", "with_the_segregation_energy_counted": {"about": "That difference plus the segregation energy is the change in the activation energy of the flux of W, while it's dilute and in equilibrium with the perfect crystal. A strongly bound one soon fills its sites, and then gains less.", "easiest_direction_less_the_perfect_crystal_eV": {"r²SCAN": -0.73, "PBEsol": -0.43, "RPBE": -0.6}, "agreement": "The methods agree on the sign. In r²SCAN, PBEsol and RPBE that flux has a lower activation energy along the interface. They span 0.30 eV, or 41% of the largest."}, "log10_rates": {"about": "The common logarithm of (kT/h) exp(−E/kT), per second, with that activation energy as E. The prefactor is assumed, and entropies and correlation are left out, so it may be off by a few powers of ten.", "at_100_C": {"easiest direction": {"r²SCAN": -41.1, "PBEsol": -42.1, "RPBE": -36.3, "spread": 5.8}, "perfect crystal": {"r²SCAN": -50.7, "PBEsol": -47.5, "RPBE": -44.0, "spread": 6.7}}, "at_400_C": {"easiest direction": {"r²SCAN": -16.8, "PBEsol": -17.3, "RPBE": -14.1, "spread": 3.2}, "perfect crystal": {"r²SCAN": -22.1, "PBEsol": -20.3, "RPBE": -18.4, "spread": 3.7}}}}, "structures": {"of": "W in place of Mo, with one Mo vacancy, at the interface, relaxed in r²SCAN", "cell_A": [[0.0, 7.7175, 0.0], [-13.6428, 0.0, 0.0], [-1.589, -1.1952, 25.0863]], "interface_at_z_A": 12.54, "symbols": "Si Si Si N N N N Si Si Si N N N N Si Si Si N N N N Si Si Si N N N N Mo Mo Mo Mo Mo Mo Mo Mo Mo Mo Mo Mo Mo Mo Mo Si Si Si N N N N Si Si Si N N N N Si Si Si N N N N Si Si Si N N N N Si Si Si N N N N Si Si Si N N N N Si Si Si N N N N Si Si Si N N N N Si Si Si N N N N Si Si Si N N N N Si Si Si N N N N Si Si Si N N N N Mo Mo Mo Mo Mo Mo Mo Mo Mo Mo Mo Mo Mo Mo Mo Mo Mo Mo Mo Mo Mo Mo Mo Mo Mo Mo Mo Mo Mo Mo Mo Mo Mo Mo Mo Mo Mo Mo Mo Mo Mo Mo Mo Mo Mo Mo Mo Mo Mo Mo Mo Mo Mo Mo Mo Mo Mo Mo Mo Mo Mo Mo Mo Mo Mo Mo Mo Mo Mo Mo Mo Mo Mo W", "lowest_form_A": [[9.63, -4.1, 22.18], [-1.19, -5.26, 22.12], [12.06, -2.25, 22.22], [11.38, -3.87, 22.22], [2.11, -6.22, 22.03], [4.59, -2.75, 22.1], [0.18, -2.31, 22.12], [2.8, -7.81, 22.19], [5.65, -1.38, 22.23], [5.24, -6.07, 22.21], [4.56, -7.69, 22.33], [8.88, -2.52, 22.06], [11.42, -6.69, 22.07], [7.01, -6.26, 22.09], [4.11, -3.5, 23.59], [1.15, -2.23, 23.54], [1.59, -5.35, 23.43], [2.31, -3.69, 23.6], [11.53, -1.48, 23.74], [9.19, -5.05, 23.57], [-0.11, -5.2, 23.43], [10.86, -7.47, 23.51], [8.02, -6.38, 23.5], [8.47, -1.66, 23.51], [9.13, -7.75, 23.43], [4.64, -5.18, 23.58], [2.15, -8.51, 23.64], [6.74, -1.38, 23.62], [0.75, -1.39, 0.42], [13.55, -6.65, 0.54], [12.49, -4.07, 0.39], [3.42, -1.67, 0.67], [2.6, -6.6, 0.42], [1.51, -4.14, 0.4], [6.21, -1.46, 0.73], [5.22, -6.84, 0.3], [4.5, -4.03, 0.4], [8.9, -1.39, 0.49], [7.96, -6.63, 0.38], [7.21, -4.07, 0.36], [11.67, -1.36, 0.4], [10.69, -6.55, 0.6], [9.84, -3.82, 0.47], [9.63, -4.03, 13.42], [-0.63, -4.42, 13.58], [12.0, -2.04, 13.46], [11.38, -3.76, 13.39], [2.09, -6.29, 13.35], [4.52, -2.72, 13.52], [-0.01, -2.74, 13.76], [2.74, -7.99, 13.56], [5.62, -1.36, 13.58], [5.12, -6.1, 13.57], [4.47, -7.73, 13.66], [8.93, -2.41, 13.45], [11.3, -6.99, 13.16], [6.88, -6.34, 13.42], [4.03, -3.62, 14.9], [1.19, -2.48, 14.99], [1.61, -5.48, 14.86], [2.28, -3.84, 14.84], [11.54, -1.34, 14.97], [9.08, -4.87, 14.88], [-0.13, -5.26, 14.99], [10.83, -7.48, 14.78], [7.98, -6.25, 14.8], [8.38, -1.57, 14.86], [9.05, -7.66, 14.71], [4.73, -5.22, 15.0], [2.19, -1.04, 15.02], [6.62, -1.42, 14.99], [9.61, -4.03, 16.32], [12.42, -5.27, 16.34], [12.08, -2.23, 16.38], [11.38, -3.84, 16.3], [2.07, -6.3, 16.34], [4.53, -2.8, 16.37], [0.21, -2.4, 16.43], [2.79, -7.9, 16.42], [5.6, -1.41, 16.41], [5.27, -6.09, 16.4], [4.55, -7.7, 16.4], [8.86, -2.42, 16.32], [11.34, -6.66, 16.27], [7.04, -6.24, 16.31], [4.02, -3.64, 17.81], [1.21, -2.41, 17.85], [1.54, -5.44, 17.76], [2.25, -3.83, 17.79], [11.59, -1.38, 17.82], [9.1, -4.86, 17.77], [-0.24, -5.31, 17.78], [10.84, -7.5, 17.74], [8.04, -6.27, 17.75], [8.36, -1.59, 17.78], [9.08, -7.69, 17.73], [4.79, -5.23, 17.84], [2.28, -1.0, 17.86], [6.6, -1.42, 17.84], [9.61, -4.04, 19.24], [12.42, -5.27, 19.22], [12.08, -2.23, 19.28], [11.37, -3.85, 19.24], [2.04, -6.27, 19.21], [4.54, -2.8, 19.25], [0.21, -2.37, 19.28], [2.8, -7.86, 19.29], [5.61, -1.39, 19.29], [5.28, -6.08, 19.28], [4.56, -7.69, 19.32], [8.85, -2.45, 19.22], [11.36, -6.68, 19.2], [7.05, -6.24, 19.21], [4.04, -3.63, 20.7], [1.22, -2.36, 20.71], [1.54, -5.39, 20.62], [2.26, -3.78, 20.71], [11.57, -1.41, 20.73], [9.12, -4.9, 20.68], [-0.22, -5.27, 20.64], [10.84, -7.52, 20.64], [8.04, -6.29, 20.66], [8.36, -1.61, 20.67], [9.08, -7.71, 20.67], [4.78, -5.23, 20.73], [2.28, -8.68, 20.74], [6.61, -1.4, 20.73], [13.47, -2.75, 2.61], [12.57, -0.19, 2.68], [11.66, -5.28, 2.66], [2.56, -2.81, 2.69], [1.66, -0.21, 2.65], [0.73, -5.33, 2.7], [5.33, -2.8, 2.75], [4.39, -0.18, 2.69], [3.49, -5.37, 2.58], [8.05, -2.76, 2.73], [7.14, -7.83, 2.73], [6.23, -5.32, 2.6], [10.76, -2.71, 2.69], [9.83, -0.17, 2.68], [8.94, -5.29, 2.68], [12.57, -4.03, 4.92], [11.66, -1.47, 4.92], [10.76, -6.61, 4.92], [1.64, -4.06, 4.9], [0.74, -1.47, 4.9], [-0.17, -6.61, 4.9], [4.38, -4.07, 4.89], [3.46, -1.48, 4.9], [2.56, -6.63, 4.9], [7.13, -4.05, 4.92], [6.2, -1.47, 4.92], [5.28, -6.62, 4.89], [9.86, -4.03, 4.93], [8.93, -1.47, 4.93], [8.03, -6.61, 4.89], [11.65, -5.33, 7.16], [10.75, -2.75, 7.18], [9.85, -7.9, 7.16], [0.72, -5.33, 7.13], [-0.18, -2.77, 7.17], [12.55, -7.91, 7.17], [3.47, -5.34, 7.11], [2.55, -2.77, 7.13], [1.64, -7.91, 7.13], [6.21, -5.32, 7.12], [5.28, -2.76, 7.12], [4.39, -7.9, 7.12], [8.96, -5.33, 7.15], [8.04, -2.75, 7.15], [7.13, -7.9, 7.15], [10.75, -6.65, 9.44], [9.83, -4.04, 9.43], [-0.2, -6.58, 9.38], [12.54, -4.03, 9.4], [11.62, -1.47, 9.48], [2.55, -6.6, 9.32], [1.67, -4.07, 9.38], [0.74, -1.47, 9.35], [5.3, -6.62, 9.32], [4.38, -4.04, 9.34], [3.46, -1.51, 9.35], [8.01, -6.67, 9.32], [7.1, -4.04, 9.3], [6.22, -1.49, 9.36], [9.8, -7.81, 11.75], [8.86, -5.33, 11.42], [7.98, -2.73, 11.65], [12.53, -7.94, 11.64], [11.58, -5.45, 11.71], [1.62, -7.86, 11.45], [0.72, -5.39, 11.58], [0.06, -2.74, 11.53], [4.44, -7.88, 11.4], [3.43, -5.37, 11.58], [2.61, -2.7, 11.59], [7.14, -7.8, 11.62], [6.21, -5.3, 11.48], [5.34, -2.86, 11.56], [8.92, -1.5, 9.46]], "top_of_the_easiest_route_A": [[9.63, -4.1, 22.18], [-1.19, -5.26, 22.12], [12.06, -2.25, 22.22], [11.38, -3.87, 22.22], [2.11, -6.22, 22.03], [4.59, -2.75, 22.1], [0.18, -2.31, 22.12], [2.8, -7.81, 22.19], [5.65, -1.38, 22.23], [5.24, -6.07, 22.21], [4.56, -7.69, 22.33], [8.88, -2.52, 22.06], [11.42, -6.69, 22.07], [7.01, -6.26, 22.09], [4.11, -3.5, 23.59], [1.15, -2.23, 23.54], [1.59, -5.35, 23.43], [2.31, -3.69, 23.6], [11.53, -1.48, 23.74], [9.19, -5.05, 23.57], [-0.11, -5.2, 23.43], [10.86, -7.47, 23.51], [8.02, -6.38, 23.5], [8.47, -1.66, 23.51], [9.13, -7.75, 23.43], [4.64, -5.18, 23.58], [2.15, -8.51, 23.64], [6.74, -1.38, 23.62], [0.75, -1.39, 0.42], [13.55, -6.65, 0.54], [12.49, -4.07, 0.39], [3.42, -1.67, 0.67], [2.6, -6.6, 0.42], [1.51, -4.14, 0.4], [6.21, -1.46, 0.73], [5.22, -6.84, 0.3], [4.5, -4.03, 0.4], [8.9, -1.39, 0.49], [7.96, -6.63, 0.38], [7.21, -4.07, 0.36], [11.67, -1.36, 0.4], [10.69, -6.55, 0.6], [9.84, -3.82, 0.47], [9.55, -4.17, 13.5], [-0.54, -4.36, 13.46], [11.94, -2.09, 13.56], [11.35, -3.85, 13.37], [2.12, -6.3, 13.34], [4.49, -2.7, 13.52], [-0.01, -2.62, 13.65], [2.8, -8.0, 13.6], [5.64, -1.37, 13.57], [5.15, -6.09, 13.58], [4.52, -7.73, 13.67], [8.94, -2.54, 13.52], [11.19, -6.98, 13.19], [6.89, -6.36, 13.44], [4.01, -3.61, 14.9], [1.16, -2.46, 14.96], [1.6, -5.47, 14.83], [2.26, -3.83, 14.81], [11.51, -1.35, 15.02], [9.07, -4.96, 14.97], [-0.14, -5.18, 14.94], [10.78, -7.49, 14.81], [7.96, -6.32, 14.84], [8.38, -1.62, 14.89], [9.03, -7.72, 14.78], [4.73, -5.21, 15.01], [2.19, -1.04, 15.02], [6.62, -1.45, 15.0], [9.6, -4.05, 16.37], [12.42, -5.26, 16.3], [12.07, -2.24, 16.41], [11.36, -3.85, 16.3], [2.04, -6.3, 16.32], [4.51, -2.8, 16.38], [0.2, -2.39, 16.42], [2.78, -7.9, 16.42], [5.59, -1.41, 16.41], [5.26, -6.09, 16.41], [4.54, -7.71, 16.4], [8.85, -2.46, 16.36], [11.35, -6.66, 16.28], [7.02, -6.27, 16.34], [4.01, -3.64, 17.82], [1.2, -2.41, 17.84], [1.52, -5.44, 17.75], [2.24, -3.83, 17.78], [11.58, -1.38, 17.84], [9.1, -4.88, 17.81], [-0.24, -5.3, 17.76], [10.84, -7.5, 17.75], [8.02, -6.29, 17.77], [8.36, -1.6, 17.79], [9.07, -7.7, 17.75], [4.77, -5.23, 17.85], [2.26, -1.0, 17.86], [6.59, -1.43, 17.84], [9.61, -4.05, 19.26], [12.42, -5.27, 19.21], [12.08, -2.24, 19.29], [11.37, -3.85, 19.24], [2.04, -6.27, 19.2], [4.53, -2.8, 19.26], [0.21, -2.37, 19.28], [2.8, -7.86, 19.29], [5.6, -1.39, 19.3], [5.28, -6.08, 19.29], [4.55, -7.69, 19.32], [8.84, -2.46, 19.23], [11.36, -6.68, 19.2], [7.04, -6.25, 19.23], [4.04, -3.63, 20.7], [1.21, -2.36, 20.7], [1.54, -5.39, 20.62], [2.26, -3.78, 20.71], [11.57, -1.41, 20.74], [9.12, -4.91, 20.69], [-0.22, -5.27, 20.64], [10.84, -7.52, 20.65], [8.03, -6.29, 20.66], [8.36, -1.61, 20.67], [9.08, -7.71, 20.68], [4.78, -5.23, 20.73], [2.28, -8.68, 20.74], [6.6, -1.4, 20.73], [13.48, -2.74, 2.6], [12.57, -0.19, 2.67], [11.67, -5.28, 2.66], [2.56, -2.81, 2.69], [1.66, -0.2, 2.65], [0.74, -5.33, 2.7], [5.33, -2.8, 2.75], [4.39, -0.17, 2.68], [3.49, -5.36, 2.58], [8.05, -2.75, 2.72], [7.14, -7.83, 2.72], [6.23, -5.32, 2.6], [10.76, -2.71, 2.68], [9.84, -0.16, 2.68], [8.94, -5.28, 2.68], [12.58, -4.03, 4.92], [11.68, -1.46, 4.91], [10.77, -6.61, 4.91], [1.65, -4.06, 4.89], [0.75, -1.48, 4.89], [-0.16, -6.61, 4.9], [4.39, -4.06, 4.89], [3.47, -1.47, 4.9], [2.57, -6.62, 4.9], [7.13, -4.05, 4.91], [6.21, -1.47, 4.92], [5.28, -6.61, 4.88], [9.87, -4.04, 4.91], [8.94, -1.47, 4.92], [8.04, -6.6, 4.89], [11.69, -5.32, 7.16], [10.76, -2.74, 7.14], [9.87, -7.89, 7.13], [0.74, -5.33, 7.15], [-0.16, -2.77, 7.15], [12.58, -7.9, 7.14], [3.47, -5.32, 7.12], [2.56, -2.77, 7.13], [1.66, -7.91, 7.12], [6.22, -5.32, 7.11], [5.29, -2.75, 7.12], [4.39, -7.9, 7.11], [8.96, -5.33, 7.13], [8.05, -2.75, 7.13], [7.12, -7.89, 7.13], [10.77, -6.65, 9.41], [9.86, -4.06, 9.36], [8.9, -1.48, 9.37], [-0.18, -6.62, 9.41], [12.58, -4.02, 9.43], [11.63, -1.5, 9.38], [2.6, -6.58, 9.3], [1.63, -4.04, 9.45], [0.76, -1.49, 9.33], [5.33, -6.6, 9.33], [4.4, -4.04, 9.33], [3.49, -1.5, 9.37], [8.03, -6.68, 9.31], [7.11, -4.03, 9.3], [6.22, -1.48, 9.34], [9.98, -7.8, 11.74], [8.92, -5.3, 11.38], [8.02, -2.67, 11.62], [13.14, -8.88, 11.52], [11.58, -5.58, 11.74], [10.68, -2.75, 11.51], [0.72, -5.44, 11.56], [4.5, -7.85, 11.42], [3.46, -5.31, 11.58], [2.68, -2.69, 11.6], [7.2, -7.81, 11.62], [6.26, -5.28, 11.49], [5.3, -2.85, 11.55], [1.78, -7.79, 11.45]]}, "run_times": ["search for forms and paths on the learned potential PET-MAD, 32 runs (127 to 203 atoms): 3 to 3,818 s each on 8 vCPUs (AMD EPYC, AMD EPYC 9755, Intel Xeon).", "search for forms and paths on the learned potential PET-MAD, 4 runs (201 to 203 atoms): 52 to 16,411 s each on 16 vCPUs (AMD EPYC, AMD EPYC 9755, Intel Xeon).", "r²SCAN relaxations of forms, paths and saddles in the DFT code, 165 runs (127 to 203 atoms): 293 to 5,736 s each on 8 vCPUs (AMD EPYC, AMD EPYC 9755, Intel Xeon, Intel Xeon 6975P-C).", "r²SCAN single point, with a search for lower electronic states, in the DFT code, 26 runs (127 to 203 atoms): 34 to 74 s each on one H100.", "PBEsol stresses of the perfect crystal, for its lattice, in the DFT code (1 atoms): 5 s on 16 vCPUs (AMD EPYC).", "PBEsol single point, with a search for lower electronic states, in the DFT code, 13 runs (127 to 203 atoms): 25 to 46 s each on one H100.", "RPBE stresses of the perfect crystal, for its lattice, in the DFT code (1 atoms): 4 s on 16 vCPUs (AMD EPYC).", "RPBE single point, with a search for lower electronic states, in the DFT code, 13 runs (127 to 203 atoms): 19 to 34 s each on one H100.", "r²SCAN relaxations of forms, paths and saddles in the DFT code, 21 runs (201 atoms): 12 to 40 s each on one H100.", "force constants on the learned potential PET-MAD, from which DFT's optimiser starts, 18 runs (201 atoms): 49 to 122 s each on 8 vCPUs (AMD EPYC 9755).", "r²SCAN single point, with a search for lower electronic states, in the DFT code (202 atoms): 45 s on one H200.", "PBEsol single point, with a search for lower electronic states, in the DFT code (202 atoms): 24 s on one H200.", "RPBE single point, with a search for lower electronic states, in the DFT code (202 atoms): 27 s on one H200.", "r²SCAN single point, with a search for lower electronic states, in the DFT code (128 atoms): 387 s on 16 vCPUs (AMD EPYC).", "PBEsol single point, with a search for lower electronic states, in the DFT code (128 atoms): 217 s on 16 vCPUs (AMD EPYC).", "RPBE single point, with a search for lower electronic states, in the DFT code (128 atoms): 160 s on 16 vCPUs (AMD EPYC)."]}